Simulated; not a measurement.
{"material": "R-3m RbHoO₂(10-14) on P4₂/mnm GeO₂(110)", "family": "junctions of semiconductors and insulators", "design": {"substrate": "GeO2", "film": "RbHoO2", "fit": 1}, "method": "One abrupt interface between two stoichiometric slabs in vacuum, at 0 K, with the film strained to the substrate. Indices are on the axes of each space group's standard setting. Each crystal was relaxed beforehand in r²SCAN+rVV10 in VASP. The learned potential PET-MAD ranked its faces and endings, and with D3 chose the arrangement, and but for magnetic metals and some other magnets set the film's thinning and inner displacements and each slab's far face, which DFT holds as they are. r²SCAN+rVV10 in our DFT code (PAW, 480 eV, dipole correction) relaxed up to 6 Å on each side of the interface, and the same atoms of each slab alone, for up to three pairs of endings. The values are those of the pair with the highest work of separation less the cost of its two cuts, which is the potential's less what the bare slabs gain in DFT. Band edges are those of the unstrained bulk crystals in HSE06, plus any spin–orbit shift from r²SCAN in VASP, lined up by the atoms' potentials in each slab's middle, and followed to the interface along any field there.", "check_against_measurements": {"summary": "The valence offsets were compared with published measurements on 103 pairs, whatever face was measured, and the conduction offsets on 40, many of them derived from measured gaps. They were 0.91 and 0.93 eV off (root mean square). Half of the valence offsets were within 0.38 eV, but 19 missed by over 1 eV, and the worst by 3.9 eV. Sorted afterwards, those with a face that is said to be made neutral by a partly filled plane, or with a warning of a field, did no better than predicting no change, and those with a gap of over 6 eV were about 1.2 eV off. The work and the dipole are unchecked. About a fifth of the library was added after this comparison: most of its magnets, ordered alloys and semimetals, every crystal of over 24 atoms, and those with Pr, Nd or a noble gas.", "properties": {"valence offset": {"bar": "missed, with a mean error in a change of 0.92 eV, against a bar of 0.35 and 1.76 for predicting no change", "least_change_taken_as_resolved": "0.95 eV"}, "conduction offset": {"bar": "missed, with a mean error in a change of 0.70 eV, against a bar of 0.35 and 1.42 for predicting no change", "least_change_taken_as_resolved": "0.95 eV"}}}, "known_limit": "Where our DFT code holds a lanthanide's 4f shell in the core, it uses pslibrary's PAW files with an added f projector. That projector was set by agreement with VASP, so a repeat in VASP isn't wholly independent.", "warnings": ["The 4f electrons of Ho are held in the core, as for a trivalent atom, by pslibrary's PAW files with an added f projector that was set by agreement with VASP.", "Nothing tests how far the two crystals would react in time, or whether this interface could be grown. Other faces, endings or oxygen contents can give very different values."], "substrate": {"formula": "GeO2", "space_group": "P4_2/mnm", "lattice_lengths_A": [4.4, 4.4, 2.875], "face": "(110)", "cells_in_the_ending": 1, "outer_planes_before_relaxing": "O, Ge₂O₂ at 1.2 Å, O at 2.4 Å", "on_the_relaxed_bare_face": "each element's outermost atom lies at a depth of 0.0 Å for O and 1.1 Å for Ge", "hse06_gap_eV": 3.75, "r2scan_rvv10_gap_without_spin_orbit_coupling_eV": 2.51, "spin_orbit_coupling_included": true, "bare_ionisation_energy_eV": 9.36, "bare_electron_affinity_eV": 5.61}, "film": {"formula": "RbHoO2", "space_group": "R-3m", "lattice_lengths_A": [3.446, 3.446, 19.424], "face": "(10-14)", "cells_in_the_ending": 1, "outer_planes_before_relaxing": "RbHoO, O at 0.5 Å, RbHoO at 2.7 Å", "on_the_relaxed_bare_face": "each element's outermost atom lies at a depth of 0.0 Å for Rb, 0.2 Å for O and 0.5 Å for Ho", "note": "The lattice lengths are the unstrained crystal's, and the bare levels the strained film's.", "hse06_gap_eV": 5.06, "r2scan_rvv10_gap_without_spin_orbit_coupling_eV": 4.07, "spin_orbit_coupling_included": true, "bare_ionisation_energy_eV": 4.88, "bare_electron_affinity_eV": -0.19}, "fit": "2 cells of RbHoO₂(10-14) on 3 of GeO₂(110), with [1-210] along [1-11], in 53.7 Å² and 172 atoms; the film is strained by +3.4% and −0.9% in the plane and −0.8% along its normal", "values": {"valence_offset_eV": 1.06, "conduction_offset_eV": 2.38, "work_of_separation_J_per_m2": 1.22, "shortest_distance_across_A": 1.76, "interface_dipole_eV": -3.42, "alignment": "staggered (type II), with the lower conduction edge in GeO₂ and the higher valence edge in RbHoO₂"}, "standard_errors": {}, "definitions": {"valence_offset_eV": "The film's valence edge less the substrate's.", "conduction_offset_eV": "The film's conduction edge less the substrate's.", "work_of_separation_J_per_m2": "The energy to part the interface into two relaxed slabs, with the film still strained.", "shortest_distance_across_A": "The shortest distance between an atom of the substrate and one of the film.", "interface_dipole_eV": "How far joining raises the film's levels against the substrate's, from where a common vacuum level puts them."}, "search": ["the learned potential PET-MAD, with D3's dispersion, relaxed 32 placings, and has a work of separation of 0.76 J/m² for this one", "GeO₂ ends, before relaxing and in one cell of its face, in O, Ge₂O₂ at 1.2 Å, O at 2.4 Å", "RbHoO₂ ends, before relaxing and in one cell of its face, in RbHoO, O at 0.5 Å, RbHoO at 2.7 Å", "the potential has no spin, and was given Y in place of Ho"], "other_endings": [], "bonding": "shortest distance across 1.76 Å (O–Ge, the film's atom first); contacts within 1.17 times their covalent radii and 0.7 Å of both atoms' shortest: O–Ge 1.9 per nm² at 1.76 Å, Ho–O 1.9 per nm² at 2.33 Å, Rb–O 9.3 per nm² at 2.61–3.27 Å, Rb–Ge 1.9 per nm² at 3.48 Å", "structure": {"cell_A": [[2.875, 6.222, 0.0], [-5.751, 6.222, 0.0], [0.0, 0.0, 51.84]], "symbols": "O Ge Ge O O O O Ge Ge O O O O Ge Ge O O O O Ge Ge O O O O Ge Ge O O O O Ge Ge O O O O Ge Ge O O O O Ge Ge O O O O Ge Ge O O O O Ge Ge O O O O Ge Ge O O O O Ge Ge O O O O Ge Ge O O O O Ge Ge O O O O Ge Ge O O O O Ge Ge O O O O Ge Ge O O O O Ge Ge O O O O Rb Ho O O Rb Ho O O Rb Ho O O Rb Ho O O Rb Ho O O Rb Ho O O Rb Ho O O Rb Ho O O Rb Ho O O Rb Ho O O Rb Ho O O Rb Ho O O Rb Ho O O Rb Ho O O Rb Ho O O Rb Ho O", "substrate_atoms": 108, "positions_from_the_learned_potential_A": [[-2.88, 6.22, 6.54], [-2.88, 9.33, 7.93], [-1.44, 6.22, 7.62], [-1.44, 8.18, 7.64], [-1.44, 10.48, 7.63], [-2.87, 6.22, 8.98], [-2.88, 9.33, 9.72], [-2.88, 6.22, 10.85], [-1.44, 9.33, 10.96], [-4.31, 5.0, 10.91], [-1.44, 7.44, 10.91], [-2.88, 9.33, 12.12], [-2.88, 6.22, 12.81], [-2.88, 9.33, 14.02], [-1.44, 6.22, 14.02], [-1.44, 8.12, 14.02], [-1.44, 10.54, 14.02], [-2.88, 6.22, 15.23], [-2.88, 9.33, 15.92], [-2.88, 6.22, 17.13], [-1.44, 9.33, 17.13], [-4.31, 5.01, 17.13], [-1.44, 7.43, 17.13], [-2.88, 9.33, 18.34], [-2.88, 6.22, 19.03], [-2.87, 9.33, 20.27], [-1.44, 6.22, 20.18], [-1.44, 8.11, 20.27], [-1.44, 10.56, 20.26], [-2.87, 6.22, 21.45], [-2.87, 9.34, 22.21], [-2.87, 6.24, 23.25], [-1.43, 9.34, 23.55], [-4.32, 5.07, 23.56], [-1.42, 7.38, 23.55], [-2.9, 9.32, 24.65], [2.87, 6.22, 6.54], [-0.0, 3.11, 7.93], [-4.32, 6.22, 7.62], [-4.31, 8.18, 7.64], [1.44, 4.26, 7.63], [-2.87, 12.44, 8.98], [-0.0, 3.11, 9.72], [-2.88, 12.44, 10.85], [-4.31, 9.33, 10.96], [1.44, 5.0, 10.91], [-4.31, 7.44, 10.91], [0.0, 3.11, 12.12], [0.0, 0.0, 12.81], [0.0, 3.11, 14.02], [-4.31, 6.22, 14.02], [-4.31, 8.12, 14.02], [1.44, 4.32, 14.02], [0.0, 0.0, 15.23], [0.0, 3.11, 15.92], [0.0, 0.0, 17.13], [1.44, 3.11, 17.13], [1.44, 5.01, 17.13], [-4.31, 7.43, 17.13], [0.0, 3.11, 18.34], [0.0, 0.0, 19.03], [-0.0, 3.11, 20.25], [-4.31, 6.22, 20.18], [-4.31, 8.11, 20.27], [1.44, 4.33, 20.26], [2.87, 6.22, 21.43], [-0.0, 3.11, 22.15], [-2.88, 12.44, 23.2], [1.43, 3.11, 23.49], [1.44, 5.06, 23.51], [-4.32, 7.38, 23.51], [-0.01, 3.12, 24.58], [-0.0, 6.22, 6.54], [-0.0, 9.33, 7.93], [1.44, 6.22, 7.62], [-1.44, 1.96, 7.64], [-1.44, 4.26, 7.63], [0.0, 6.22, 8.98], [-0.0, 9.33, 9.72], [-0.0, 6.22, 10.85], [-1.44, 3.11, 10.96], [-1.44, 5.0, 10.91], [1.44, 7.44, 10.91], [-2.88, 3.11, 12.12], [0.0, 6.22, 12.81], [-2.88, 3.11, 14.02], [1.44, 6.22, 14.02], [-1.44, 1.9, 14.02], [-1.44, 4.32, 14.02], [0.0, 6.22, 15.23], [-2.88, 3.11, 15.92], [0.0, 6.22, 17.13], [-1.44, 3.11, 17.13], [-1.44, 5.01, 17.13], [1.44, 7.43, 17.13], [-2.88, 3.11, 18.34], [0.0, 6.22, 19.03], [-0.0, 9.33, 20.26], [1.44, 6.22, 20.16], [-1.44, 1.89, 20.26], [-1.44, 4.34, 20.26], [0.0, 6.23, 21.42], [-0.0, 9.33, 22.17], [-0.0, 6.22, 23.19], [-1.43, 3.11, 23.44], [-1.43, 5.07, 23.53], [1.44, 7.37, 23.54], [-2.83, 3.11, 24.6], [-0.68, 7.92, 45.04], [-2.26, 10.42, 45.3], [-0.12, 5.78, 44.8], [0.61, 3.57, 44.71], [0.09, 5.69, 42.62], [-1.48, 8.19, 42.43], [0.78, 3.49, 42.44], [-2.89, 10.65, 42.19], [0.85, 3.47, 40.11], [-2.08, 2.82, 39.87], [-2.79, 10.6, 39.87], [-2.12, 8.4, 39.64], [-2.7, 10.61, 37.59], [0.12, 3.74, 37.35], [-2.04, 8.4, 37.35], [-2.8, 3.09, 37.11], [-1.95, 8.41, 35.06], [-3.43, 10.88, 34.83], [-2.71, 3.1, 34.83], [-0.61, 4.01, 34.59], [-2.62, 3.11, 32.54], [-2.68, 8.68, 32.31], [-0.52, 4.01, 32.3], [1.59, 4.92, 32.07], [-0.44, 3.98, 30.05], [-0.42, 9.55, 29.77], [1.64, 4.89, 29.72], [-3.45, 8.93, 29.53], [1.79, 4.87, 27.48], [0.4, 7.41, 26.77], [-4.69, 5.73, 27.4], [-1.28, 9.8, 27.32], [-2.11, 4.81, 45.04], [-3.7, 7.31, 45.3], [-1.56, 2.67, 44.8], [2.04, 6.68, 44.71], [-1.35, 2.58, 42.62], [-2.92, 5.08, 42.43], [2.22, 6.6, 42.44], [-4.33, 7.54, 42.19], [2.29, 6.58, 40.11], [-0.64, 5.94, 39.87], [-4.23, 7.49, 39.87], [-3.56, 5.29, 39.64], [-4.14, 7.5, 37.59], [1.56, 6.85, 37.35], [-3.47, 5.29, 37.35], [-1.37, 6.2, 37.11], [-3.38, 5.3, 35.06], [-4.87, 7.77, 34.83], [-1.28, 6.21, 34.83], [0.83, 7.12, 34.59], [-1.19, 6.22, 32.54], [-4.11, 5.57, 32.31], [0.92, 7.12, 32.3], [0.15, 1.81, 32.07], [1.0, 7.08, 30.05], [-1.83, 6.48, 29.63], [0.21, 1.81, 29.72], [-4.85, 5.82, 29.6], [0.36, 1.69, 27.51], [-1.13, 4.24, 26.86], [-3.28, 8.88, 27.2], [-2.72, 6.7, 27.0]], "relaxed_positions_A": [[-2.88, 6.22, 6.54], [-2.88, 9.33, 7.93], [-1.44, 6.22, 7.62], [-1.44, 8.18, 7.64], [-1.44, 10.48, 7.63], [-2.87, 6.22, 8.98], [-2.88, 9.33, 9.72], [-2.88, 6.22, 10.85], [-1.44, 9.33, 10.96], [-4.31, 5.0, 10.91], [-1.44, 7.44, 10.91], [-2.88, 9.33, 12.12], [-2.88, 6.22, 12.81], [-2.88, 9.33, 14.02], [-1.44, 6.22, 14.02], [-1.44, 8.12, 14.02], [-1.44, 10.54, 14.02], [-2.88, 6.22, 15.23], [-2.88, 9.33, 15.92], [-2.88, 6.22, 17.13], [-1.44, 9.33, 17.13], [-4.31, 5.01, 17.13], [-1.44, 7.43, 17.13], [-2.88, 9.33, 18.34], [-2.88, 6.22, 19.03], [-2.87, 9.33, 20.29], [-1.49, 6.22, 20.26], [-1.43, 8.12, 20.27], [-1.44, 10.54, 20.24], [-2.87, 6.21, 21.47], [-2.85, 9.38, 22.2], [-2.88, 6.28, 24.01], [-1.41, 9.35, 23.54], [-4.38, 5.07, 23.7], [-1.39, 7.42, 23.59], [-2.91, 9.28, 24.62], [2.87, 6.22, 6.54], [-0.0, 3.11, 7.93], [-4.32, 6.22, 7.62], [-4.31, 8.18, 7.64], [1.44, 4.26, 7.63], [-2.87, 12.44, 8.98], [-0.0, 3.11, 9.72], [-2.88, 12.44, 10.85], [-4.31, 9.33, 10.96], [1.44, 5.0, 10.91], [-4.31, 7.44, 10.91], [0.0, 3.11, 12.12], [0.0, 0.0, 12.81], [0.0, 3.11, 14.02], [-4.31, 6.22, 14.02], [-4.31, 8.12, 14.02], [1.44, 4.32, 14.02], [0.0, 0.0, 15.23], [0.0, 3.11, 15.92], [0.0, 0.0, 17.13], [1.44, 3.11, 17.13], [1.44, 5.01, 17.13], [-4.31, 7.43, 17.13], [0.0, 3.11, 18.34], [0.0, 0.0, 19.03], [-0.0, 3.11, 20.25], [-4.26, 6.22, 20.27], [-4.31, 8.12, 20.26], [1.44, 4.33, 20.25], [2.87, 6.21, 21.42], [-0.0, 3.14, 22.15], [-2.86, 12.44, 23.19], [1.43, 3.11, 23.44], [1.43, 5.07, 23.51], [-4.34, 7.4, 23.48], [0.02, 3.09, 24.57], [-0.0, 6.22, 6.54], [-0.0, 9.33, 7.93], [1.44, 6.22, 7.62], [-1.44, 1.96, 7.64], [-1.44, 4.26, 7.63], [0.0, 6.22, 8.98], [-0.0, 9.33, 9.72], [-0.0, 6.22, 10.85], [-1.44, 3.11, 10.96], [-1.44, 5.0, 10.91], [1.44, 7.44, 10.91], [-2.88, 3.11, 12.12], [0.0, 6.22, 12.81], [-2.88, 3.11, 14.02], [1.44, 6.22, 14.02], [-1.44, 1.9, 14.02], [-1.44, 4.32, 14.02], [0.0, 6.22, 15.23], [-2.88, 3.11, 15.92], [0.0, 6.22, 17.13], [-1.44, 3.11, 17.13], [-1.44, 5.01, 17.13], [1.44, 7.43, 17.13], [-2.88, 3.11, 18.34], [0.0, 6.22, 19.03], [-0.0, 9.34, 20.28], [1.44, 6.22, 20.15], [-1.44, 1.88, 20.26], [-1.43, 4.31, 20.24], [0.0, 6.21, 21.42], [-0.0, 9.36, 22.18], [-0.02, 6.23, 23.17], [-1.42, 3.14, 23.44], [-1.41, 5.1, 23.62], [1.44, 7.38, 23.51], [-2.81, 3.15, 24.61], [-0.69, 7.62, 44.63], [-2.28, 10.11, 44.89], [-0.13, 5.47, 44.39], [0.59, 3.26, 44.31], [0.07, 5.39, 42.21], [-1.5, 7.88, 42.02], [0.77, 3.18, 42.03], [-2.91, 10.34, 41.78], [0.83, 3.16, 39.7], [-2.09, 2.52, 39.47], [-2.81, 10.29, 39.46], [-2.14, 8.09, 39.23], [-2.72, 10.3, 37.18], [0.1, 3.43, 36.94], [-2.05, 8.09, 36.94], [-2.82, 2.78, 36.71], [-1.96, 8.1, 34.66], [-3.45, 10.57, 34.42], [-2.73, 2.79, 34.42], [-0.62, 3.7, 34.18], [-2.64, 2.8, 32.13], [-2.69, 8.38, 31.9], [-0.53, 3.7, 31.9], [1.57, 4.61, 31.66], [-0.43, 3.68, 29.61], [-0.44, 9.26, 29.44], [1.64, 4.58, 29.4], [-3.48, 8.61, 29.12], [1.77, 4.57, 27.12], [0.52, 7.24, 26.46], [-4.83, 5.34, 26.96], [-1.4, 9.47, 27.06], [-2.13, 4.51, 44.63], [-3.71, 7.0, 44.89], [-1.57, 2.36, 44.39], [2.03, 6.37, 44.31], [-1.37, 2.27, 42.21], [-2.94, 4.77, 42.02], [2.21, 6.29, 42.03], [-4.34, 7.23, 41.78], [2.27, 6.27, 39.7], [-0.65, 5.63, 39.47], [-4.25, 7.18, 39.46], [-3.58, 4.98, 39.23], [-4.16, 7.19, 37.18], [1.54, 6.54, 36.94], [-3.49, 4.98, 36.94], [-1.38, 5.89, 36.71], [-3.4, 4.99, 34.66], [-4.89, 7.46, 34.42], [-1.29, 5.9, 34.42], [0.82, 6.81, 34.18], [-1.2, 5.91, 32.13], [-4.13, 5.26, 31.9], [0.9, 6.82, 31.9], [0.14, 1.5, 31.66], [0.99, 6.75, 29.61], [-1.81, 6.2, 29.33], [0.21, 1.47, 29.36], [-4.84, 5.51, 29.14], [0.39, 1.32, 27.16], [-1.11, 4.09, 26.71], [-3.41, 8.68, 26.82], [-2.95, 6.36, 25.76]], "largest_force_eV_per_A": 0.101}, "run_times": ["structure search with the learned potential PET-MAD and D3 (172 atoms): 691 s on 16 vCPUs (AMD EPYC).", "r²SCAN+rVV10 potentials and edges of a bulk crystal in our DFT code, 2 runs (4 to 6 atoms): 4 to 5 s each on 16 vCPUs (AMD EPYC).", "HSE06 band edges of a bulk crystal in our DFT code (6 atoms): 5 s on 16 vCPUs (AMD EPYC).", "HSE06 band edges of a bulk crystal in our DFT code (4 atoms): 18 s on 16 vCPUs (AMD EPYC).", "r²SCAN+rVV10 relaxation of a slab in our DFT code, 3 runs (64 to 172 atoms): 124 to 2,524 s each on 16 vCPUs (Intel Xeon).", "r²SCAN+rVV10 single point of a slab in our DFT code, 3 runs (64 to 172 atoms): 91 to 311 s each on 16 vCPUs (Intel Xeon)."]}